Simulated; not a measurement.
{"series": "Pairs of Ca on a site of Ga with a defect on a site of Ga in β-Ga2O3, at the charge 0", "what_changes": "the partner", "about": "These values are gathered from the members' own records, and the series may have further members that aren't given here. A pair of members is compared in the methods that have both. The methods disagree on it if two put it in opposite orders, each by more than any stated margin, and it's otherwise too close to tell if one is within that margin. Signs are counted likewise. A percentage is null where the mean size is within the margin. Agreement between methods doesn't show that they're right.", "quantities": [{"quantity": "the relaxation volume, in Å³", "methods_and_checks": ["Plane-wave PAW DFT, from supercells' stresses, with each method on its own lattice. Against measurements, and as a share of their mean size, HSE06 missed the volumes of 12 dopants in Si, Ge, GaAs and diamond by 20% on average, the pressure shifts of 16 levels in Si, Ge, GaAs and InP by 19%, and the traceless dipoles of 6 defects in Si and diamond by 26%, with every clear sign right. Most of those levels' shifts are largely the band's own. No other host was checked, and so no oxide or nitride."], "members": [{"member": "Be on a site of Ga", "HSE06": 7.6, "DD-r²SCAN": 7.1, "r²SCAN": 7.0}, {"member": "Fe on a site of Ga", "HSE06": 11.2, "DD-r²SCAN": 11.2, "r²SCAN": 11.2}, {"member": "Ge on a site of Ga", "HSE06": 11.4, "DD-r²SCAN": 11.2, "r²SCAN": 11.2, "HSEsol": 10.8}, {"member": "Hf on a site of Ga", "HSE06": 20.6, "DD-r²SCAN": 20.5, "r²SCAN": 20.2, "HSEsol": 19.9}, {"member": "Li on a site of Ga", "HSE06": 14.4, "DD-r²SCAN": 13.2, "r²SCAN": 13.1}, {"member": "Mg on a site of Ga", "HSE06": 16.5, "DD-r²SCAN": 16.0, "r²SCAN": 16.2, "HSEsol": 15.7}, {"member": "Si on a site of Ga", "HSE06": 7.7, "DD-r²SCAN": 7.7, "r²SCAN": 7.6, "HSEsol": 7.3}, {"member": "Sn on a site of Ga", "HSE06": 18.2, "DD-r²SCAN": 17.8, "r²SCAN": 18.1, "HSEsol": 17.5}, {"member": "Ti on a site of Ga", "HSE06": 13.3, "DD-r²SCAN": 13.4, "r²SCAN": 13.4, "HSEsol": 12.8}, {"member": "Zr on a site of Ga", "HSE06": 21.0, "DD-r²SCAN": 21.0, "r²SCAN": 21.0, "HSEsol": 20.4}], "agreement": {"margin": 0.7, "all methods": {"on_each_member's_sign": {"agree": 10, "disagree": 0}, "on_each_pair's_order": {"agree": 41, "disagree": 0, "too_close_to_tell": 4}}, "DD-r²SCAN against HSE06": {"on_each_member's_sign": {"agree": 10, "disagree": 0}, "on_each_pair's_order": {"agree": 41, "disagree": 0, "too_close_to_tell": 4}, "mean_difference": -0.28, "mean_absolute_difference_as_percent_of_the_mean_size": 2.1, "mean_absolute_difference_in_changes_between_members_as_percent_of_their_mean_size": 7.2}, "r²SCAN against HSE06": {"on_each_member's_sign": {"agree": 10, "disagree": 0}, "on_each_pair's_order": {"agree": 41, "disagree": 0, "too_close_to_tell": 4}, "mean_difference": -0.29, "mean_absolute_difference_as_percent_of_the_mean_size": 2.2, "mean_absolute_difference_in_changes_between_members_as_percent_of_their_mean_size": 7.4}, "HSEsol against HSE06": {"on_each_member's_sign": {"agree": 7, "disagree": 0}, "on_each_pair's_order": {"agree": 20, "disagree": 0, "too_close_to_tell": 1}, "mean_difference": -0.614, "mean_absolute_difference_as_percent_of_the_mean_size": 4.0, "mean_absolute_difference_in_changes_between_members_as_percent_of_their_mean_size": 2.7}}}]}